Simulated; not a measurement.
{"material": "P4mm BaTiO₃(110) on Fddd Sc₂Te₃(001)", "family": "junctions of semiconductors and insulators", "design": {"substrate": "Sc2Te3", "film": "BaTiO3", "fit": 1}, "method": "One abrupt interface between two stoichiometric slabs in vacuum, at 0 K, with the film strained to the substrate. Indices are on the axes of each space group's standard setting. Each crystal was relaxed beforehand in r²SCAN+rVV10 in VASP. The learned potential PET-MAD ranked its faces and endings, and with D3 chose the arrangement, and but for magnetic metals and some other magnets set the film's thinning and inner displacements and each slab's far face, which DFT holds as they are. r²SCAN+rVV10 in our DFT code (PAW, 480 eV, dipole correction) relaxed up to 6 Å on each side of the interface, and the same atoms of each slab alone, for up to three pairs of endings. The values are those of the pair with the highest work of separation less the cost of its two cuts, which is the potential's less what the bare slabs gain in DFT. Band edges are those of the unstrained bulk crystals in HSE06, plus any spin–orbit shift from r²SCAN in VASP, lined up by the atoms' potentials in each slab's middle, and followed to the interface along any field there.", "check_against_measurements": {"summary": "The valence offsets were compared with published measurements on 103 pairs, whatever face was measured, and the conduction offsets on 40, many of them derived from measured gaps. They were 0.91 and 0.93 eV off (root mean square). Half of the valence offsets were within 0.38 eV, but 19 missed by over 1 eV, and the worst by 3.9 eV. Sorted afterwards, those with a face that is said to be made neutral by a partly filled plane, or with a warning of a field, did no better than predicting no change, and those with a gap of over 6 eV were about 1.2 eV off. The work and the dipole are unchecked. About a fifth of the library was added after this comparison: most of its magnets, ordered alloys and semimetals, every crystal of over 24 atoms, and those with Pr, Nd or a noble gas.", "properties": {"valence offset": {"bar": "missed, with a mean error in a change of 0.92 eV, against a bar of 0.35 and 1.76 for predicting no change", "least_change_taken_as_resolved": "0.95 eV"}, "conduction offset": {"bar": "missed, with a mean error in a change of 0.70 eV, against a bar of 0.35 and 1.42 for predicting no change", "least_change_taken_as_resolved": "0.95 eV"}}}, "warnings": ["Nothing tests how far the two crystals would react in time, or whether this interface could be grown. Other faces, endings or oxygen contents can give very different values."], "caution": "Some of these results are doubtful; see the notes after them.", "substrate": {"formula": "Sc2Te3", "space_group": "Fddd", "lattice_lengths_A": [8.261, 11.688, 24.725], "face": "(001)", "cells_in_the_ending": 1, "outer_planes_before_relaxing": "ScTe₂, Sc₂Te₂ at 2.1 Å", "on_the_relaxed_bare_face": "each element's outermost atom lies at a depth of 0.0 Å for Te and 0.5 Å for Sc", "hse06_gap_eV": 0.33, "r2scan_rvv10_gap_without_spin_orbit_coupling_eV": 0.25, "spin_orbit_coupling_included": true, "bare_ionisation_energy_eV": 4.74, "bare_electron_affinity_eV": 4.41}, "film": {"formula": "BaTiO3", "space_group": "P4mm", "lattice_lengths_A": [3.976, 3.976, 4.038], "face": "(110)", "cells_in_the_ending": 1, "outer_planes_before_relaxing": "O, BaTiO at 1.4 Å, O₂ at 2.8 Å (the cut goes through a plane of O₂, and leaves it partly filled, with O)", "on_the_relaxed_bare_face": "each element's outermost atom lies at a depth of 0.0 Å for O, 1.0 Å for Ba and 1.2 Å for Ti", "note": "The lattice lengths are the unstrained crystal's, and the bare levels the strained film's.", "hse06_gap_eV": 3.28, "r2scan_rvv10_gap_without_spin_orbit_coupling_eV": 2.21, "spin_orbit_coupling_included": true, "bare_ionisation_energy_eV": 6.85, "bare_electron_affinity_eV": 3.57}, "fit": "2 cells of BaTiO₃(110) on 1 of Sc₂Te₃(001), with [1-1-1] along [110], in 48.3 Å² and 110 atoms; the film is strained by +3.9% and +2.3% in the plane and −0.4% along its normal", "values": {"valence_offset_eV": -2.89, "conduction_offset_eV": 0.06, "work_of_separation_J_per_m2": 1.29, "shortest_distance_across_A": 1.9, "interface_dipole_eV": -0.78, "alignment": "between types I and II, as the two conduction edges are nearly level"}, "standard_errors": {}, "definitions": {"valence_offset_eV": "The film's valence edge less the substrate's.", "conduction_offset_eV": "The film's conduction edge less the substrate's.", "work_of_separation_J_per_m2": "The energy to part the interface into two relaxed slabs, with the film still strained.", "shortest_distance_across_A": "The shortest distance between an atom of the substrate and one of the film.", "interface_dipole_eV": "How far joining raises the film's levels against the substrate's, from where a common vacuum level puts them."}, "search": ["the learned potential PET-MAD, with D3's dispersion, relaxed 32 placings, and has a work of separation of 1.32 J/m² for this one", "Sc₂Te₃ ends, before relaxing and in one cell of its face, in ScTe₂, Sc₂Te₂ at 2.1 Å", "BaTiO₃ ends, before relaxing and in one cell of its face, in O, BaTiO at 1.4 Å, O₂ at 2.8 Å (the cut goes through a plane of O₂, and leaves it partly filled, with O)"], "other_endings": [], "bonding": "shortest distance across 1.90 Å (O–Sc, the film's atom first); contacts within 1.17 times their covalent radii and 0.7 Å of both atoms' shortest: O–Sc 2.1 per nm² at 1.90 Å, Ti–Te 4.1 per nm² at 3.31–3.37 Å, Ba–Te 8.3 per nm² at 3.65–3.71 Å", "structure": {"cell_A": [[7.156, 0.0, 0.0], [2.388, 6.746, 0.0], [0.0, 0.0, 57.6]], "symbols": "Te Te Sc Sc Te Te Sc Sc Te Te Te Te Sc Sc Te Te Sc Sc Te Te Te Te Sc Sc Te Te Sc Sc Te Te Te Te Sc Sc Te Te Sc Sc Te Te O Ba Ti O O O Ba Ti O O O Ba Ti O O O Ba Ti O O O Ba Ti O O O Ba Ti O O O Ba Ti O O O Ba Ti O O O Ba Ti O O O Ba Ti O O O Ba Ti O O O Ba Ti O O O Ba Ti O O O Ba Ti O O", "substrate_atoms": 40, "positions_from_the_learned_potential_A": [[7.02, 4.97, 7.1], [2.53, 1.78, 7.11], [4.77, 3.38, 7.65], [3.58, 0.0, 9.15], [6.02, 1.58, 9.36], [3.52, 5.17, 9.36], [8.35, 3.37, 9.15], [4.77, 3.38, 11.34], [2.4, 1.71, 11.27], [7.15, 5.04, 11.27], [3.58, 5.06, 13.35], [5.96, 1.69, 13.35], [1.19, 3.37, 13.38], [4.77, 3.37, 15.4], [7.14, 5.08, 15.41], [2.4, 1.66, 15.41], [2.39, 6.75, 15.42], [1.19, 3.37, 17.44], [5.96, 1.69, 17.47], [3.58, 5.06, 17.47], [2.39, 1.69, 19.53], [7.16, 5.06, 19.53], [0.0, 0.0, 19.56], [8.35, 3.37, 21.58], [3.6, 5.03, 21.59], [5.95, 1.71, 21.59], [5.97, 6.75, 21.6], [0.0, -0.0, 23.62], [7.16, 5.06, 23.65], [2.39, 1.69, 23.65], [5.96, 1.68, 25.7], [3.6, 5.06, 25.69], [5.97, 6.75, 25.7], [2.4, 6.74, 27.77], [2.34, 1.77, 27.69], [7.22, 4.96, 27.68], [4.77, 3.38, 27.78], [3.63, 0.02, 29.5], [3.59, 5.05, 29.8], [5.98, 1.69, 29.79], [5.96, 6.69, 50.5], [5.94, 4.24, 49.47], [4.49, 0.75, 49.27], [3.71, 2.5, 49.33], [6.13, 1.73, 48.07], [3.65, 0.01, 47.85], [8.3, 5.92, 46.54], [4.59, 5.91, 46.61], [1.25, 0.75, 46.6], [6.04, 6.74, 45.15], [6.04, 1.69, 45.2], [5.89, 4.22, 43.77], [4.58, 0.85, 43.77], [3.67, 2.45, 43.78], [6.04, 1.68, 42.35], [6.04, 6.74, 42.4], [8.27, 5.9, 40.97], [4.58, 5.91, 40.97], [1.28, 0.76, 40.98], [6.04, 6.74, 39.55], [6.04, 1.69, 39.6], [5.89, 4.22, 38.17], [4.58, 0.85, 38.17], [3.67, 2.45, 38.17], [6.04, 1.68, 36.69], [6.04, 6.75, 36.82], [8.3, 5.9, 35.41], [4.58, 5.92, 35.33], [1.26, 0.75, 35.33], [3.68, 0.03, 34.07], [6.09, 1.71, 33.85], [5.91, 4.19, 32.44], [4.59, 0.84, 32.75], [3.7, 2.43, 32.65], [5.97, 6.69, 31.4], [1.19, 3.32, 50.5], [1.16, 0.86, 49.47], [2.11, 4.13, 49.27], [8.48, 5.87, 49.33], [3.74, 5.1, 48.07], [1.26, 3.38, 47.85], [3.52, 2.54, 46.54], [6.97, 2.54, 46.61], [6.03, 4.12, 46.6], [1.27, 3.37, 45.15], [3.65, 5.06, 45.2], [1.11, 0.85, 43.77], [2.19, 4.22, 43.77], [8.44, 5.82, 43.78], [3.65, 5.06, 42.35], [1.27, 3.37, 42.4], [3.5, 2.53, 40.97], [6.96, 2.54, 40.97], [6.06, 4.13, 40.98], [1.27, 3.37, 39.55], [3.65, 5.06, 39.6], [1.11, 0.85, 38.17], [2.19, 4.22, 38.17], [8.44, 5.82, 38.17], [3.64, 5.05, 36.7], [1.24, 3.37, 36.82], [3.5, 2.55, 35.41], [6.99, 2.56, 35.33], [6.04, 4.12, 35.33], [1.27, 3.38, 34.09], [3.75, 5.11, 33.88], [1.13, 0.86, 32.44], [2.1, 4.18, 32.62], [8.43, 5.87, 32.66], [8.33, 3.34, 31.45]], "relaxed_positions_A": [[7.02, 4.97, 7.1], [2.53, 1.78, 7.11], [4.77, 3.38, 7.65], [3.58, 0.0, 9.15], [6.02, 1.58, 9.36], [3.52, 5.17, 9.36], [8.35, 3.37, 9.15], [4.77, 3.38, 11.34], [2.4, 1.71, 11.27], [7.15, 5.04, 11.27], [3.58, 5.06, 13.35], [5.96, 1.69, 13.35], [1.19, 3.37, 13.38], [4.77, 3.37, 15.4], [7.14, 5.08, 15.41], [2.4, 1.66, 15.41], [2.39, 6.75, 15.42], [1.19, 3.37, 17.44], [5.96, 1.69, 17.47], [3.58, 5.06, 17.47], [2.39, 1.69, 19.53], [7.16, 5.06, 19.53], [0.0, 0.0, 19.56], [8.35, 3.37, 21.58], [3.6, 5.03, 21.59], [5.95, 1.71, 21.59], [5.97, 6.75, 21.6], [0.0, 0.0, 23.62], [7.16, 5.06, 23.65], [2.39, 1.69, 23.65], [5.95, 1.67, 25.7], [3.6, 5.06, 25.7], [5.97, 6.74, 25.7], [2.4, 6.74, 27.76], [2.33, 1.78, 27.7], [7.22, 4.95, 27.68], [4.77, 3.37, 27.78], [3.61, -0.0, 29.52], [3.58, 5.04, 29.8], [5.96, 1.67, 29.78], [5.96, 6.69, 50.49], [5.93, 4.24, 49.47], [4.49, 0.76, 49.27], [3.71, 2.5, 49.32], [6.13, 1.73, 48.07], [3.64, 0.01, 47.85], [8.29, 5.92, 46.54], [4.58, 5.92, 46.6], [1.25, 0.75, 46.6], [6.04, 6.75, 45.15], [6.03, 1.69, 45.2], [5.88, 4.22, 43.77], [4.57, 0.85, 43.77], [3.67, 2.45, 43.77], [6.03, 1.69, 42.35], [6.04, 6.75, 42.4], [8.27, 5.91, 40.97], [4.58, 5.91, 40.97], [1.28, 0.76, 40.97], [6.04, 6.75, 39.55], [6.03, 1.69, 39.6], [5.88, 4.22, 38.17], [4.57, 0.85, 38.17], [3.67, 2.45, 38.17], [6.03, 1.68, 36.7], [6.03, 6.74, 36.82], [8.31, 5.9, 35.41], [4.58, 5.92, 35.33], [1.26, 0.76, 35.34], [3.68, 0.03, 34.08], [6.09, 1.71, 33.86], [5.93, 4.19, 32.46], [4.59, 0.84, 32.75], [3.7, 2.43, 32.67], [5.97, 6.69, 31.41], [1.18, 3.32, 50.49], [1.16, 0.86, 49.47], [2.1, 4.13, 49.27], [8.48, 5.87, 49.32], [3.74, 5.11, 48.07], [1.26, 3.38, 47.85], [3.52, 2.54, 46.54], [6.97, 2.54, 46.6], [6.02, 4.12, 46.6], [1.26, 3.37, 45.15], [3.65, 5.06, 45.2], [1.11, 0.85, 43.77], [2.19, 4.22, 43.77], [8.44, 5.82, 43.77], [3.65, 5.06, 42.35], [1.26, 3.37, 42.4], [3.5, 2.53, 40.97], [6.96, 2.54, 40.97], [6.05, 4.13, 40.97], [1.26, 3.37, 39.55], [3.65, 5.06, 39.6], [1.11, 0.85, 38.17], [2.19, 4.22, 38.17], [8.44, 5.82, 38.17], [3.63, 5.05, 36.71], [1.24, 3.36, 36.82], [3.51, 2.56, 35.41], [7.0, 2.56, 35.34], [6.04, 4.12, 35.34], [1.27, 3.39, 34.1], [3.76, 5.12, 33.89], [1.15, 0.87, 32.47], [2.1, 4.19, 32.63], [8.42, 5.87, 32.68], [8.33, 3.34, 31.46]], "largest_force_eV_per_A": 0.021}, "notes_on_the_results": {"warnings": ["r²SCAN all but closes Sc₂Te₃'s gap, so its edges are less sure.", "In the slab of BaTiO₃, the elements' potentials have shifted from the bulk's by amounts that differ by 0.68 eV, and their mean places its edges.", "BaTiO₃'s bare levels, and so the dipole, are those of its partly filled plane, and may be far from a real surface's. So may the line-up, where the crystals hardly bond."]}, "run_times": ["structure search with the learned potential PET-MAD and D3 (110 atoms): 283 s on 16 vCPUs (AMD EPYC).", "r²SCAN+rVV10 potentials and edges of a bulk crystal in our DFT code, 2 runs (5 to 20 atoms): 7 to 26 s each on 16 vCPUs (Intel Xeon).", "HSE06 band edges of a bulk crystal in our DFT code (20 atoms): 36 s on 60 vCPUs (AMD EPYC).", "HSE06 band edges of a bulk crystal in our DFT code (5 atoms): 14 s on 16 vCPUs (Intel Xeon).", "r²SCAN+rVV10 relaxation of a slab in our DFT code, 3 runs (40 to 110 atoms): 75 to 603 s each on 16 vCPUs (AMD EPYC).", "r²SCAN+rVV10 single point of a slab in our DFT code, 3 runs (40 to 110 atoms): 49 to 307 s each on 16 vCPUs (AMD EPYC, Intel Xeon)."]}